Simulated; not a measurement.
{"material": "P6₃/mmc Os(0001) on P3₂21 SiO₂(01-11)", "family": "metals on semiconductors and insulators", "design": {"substrate": "SiO2", "film": "Os", "fit": 1}, "method": "One abrupt interface between two stoichiometric slabs in vacuum, at 0 K, with the film strained to the substrate. Indices are on the axes of each space group's standard setting. Each crystal was relaxed beforehand in r²SCAN+rVV10 in VASP. The learned potential PET-MAD ranked its faces and endings, and with D3 chose the arrangement, and but for magnetic metals and some other magnets set the film's thinning and inner displacements and each slab's far face, which DFT holds as they are. r²SCAN+rVV10 in our DFT code (PAW, 480 eV, dipole correction) relaxed up to 6 Å on each side of the interface, and the same atoms of each slab alone, for up to three pairs of endings. The values are those of the pair with the highest work of separation less the cost of its two cuts, which is the potential's less what the bare slabs gain in DFT. Band edges are those of the unstrained bulk crystals in HSE06, plus any spin–orbit shift from r²SCAN in VASP, lined up by the atoms' potentials in each slab's middle, and followed to the interface along any field there.", "check_against_measurements": {"summary": "The barriers were compared with published measurements on 249 pairs, whatever face was measured and with a pair's two barriers related by its measured gap, and were 0.45 eV off for electrons and 0.53 for holes (root mean square), with the largest misses on wide gaps. Their differences between two substrates under one metal beat predicting none, though for electrons only narrowly without the gaps of over 5 eV, but those between two metals on one substrate didn't: they were 0.44 eV off against 0.38, though 70% of those measured at 0.2 eV or more had the right sign. The works were compared with those of 62 pairs, mostly from liquid drops on ceramics or glass and then raised by 28% (the median by which the solid metals' calculated surface energies exceed their liquids' measured surface tensions), and were 0.76 J/m² too high on average, most of all on nitrides, SiC and diamond, and their differences were worse than predicting none (1.04 against 0.54 J/m²). The dipole is unchecked. Where two metals' barriers were calculated to differ by 0.65 eV or more, the measured difference was typically a third of that, so a ranking of metals is the calculation's, and may not hold in real contacts. The 25 electron barriers that were calculated at 0.6 eV or less, with 1.5 eV or more for holes, were 0.5 eV too low on average. About a fifth of the library was added after this comparison: most of its magnets, ordered alloys and semimetals, every crystal of over 24 atoms, and those with Pr, Nd or a noble gas. Eleven electron barriers with those metals, seven of them Cr's, were then 0.77 eV off, or 0.43 without Cr on BN, which was 2.2 eV too low. Three more were stopped unfinished.", "properties": {"electron barrier": {"bar": "missed, with an error in a change of substrate of 0.63 eV, against a bar of 0.40 and 1.31 for predicting no change", "least_change_taken_as_resolved": "0.65 eV"}, "hole barrier": {"bar": "missed, with an error in a change of substrate of 0.80 eV, against a bar of 0.40 and 1.71 for predicting no change", "least_change_taken_as_resolved": "0.8 eV"}}, "failed": {"a barrier's change between two metals on one substrate": "an error of 0.44 eV, against a bar of 0.40 and 0.38 for predicting no change", "work of separation": "an error in a change of 1.04 J/m², against a bar of 0.45 and 0.54 for predicting no change"}}, "known_limit": "Against measurements of liquid metals on crystals with a gap, this method's works of separation did worse than predicting no change. They are those of ideal, clean faces, and can be many times the measured ones, above all on diamond, SiC and nitrides.", "warnings": ["Nothing tests how far the two crystals would react in time, or whether this interface could be grown. Other faces, endings or oxygen contents can give very different values."], "caution": "Some of these results are doubtful; see the notes after them.", "substrate": {"formula": "SiO2", "space_group": "P3_221", "lattice_lengths_A": [4.874, 4.874, 5.383], "face": "(01-11)", "cells_in_the_ending": 1, "outer_planes_before_relaxing": "O, SiO at 0.9 Å, SiO₂ at 1.3 Å, SiO at 1.7 Å", "on_the_relaxed_bare_face": "each element's outermost atom lies at a depth of 0.0 Å for O and 0.9 Å for Si", "hse06_gap_eV": 7.86, "r2scan_rvv10_gap_without_spin_orbit_coupling_eV": 6.59, "spin_orbit_coupling_included": false, "bare_ionisation_energy_eV": 9.22, "bare_electron_affinity_eV": 1.36}, "film": {"formula": "Os", "space_group": "P6_3/mmc", "lattice_lengths_A": [2.728, 2.728, 4.315], "face": "(0001)", "cells_in_the_ending": 1, "outer_planes_before_relaxing": "Os, Os at 2.2 Å", "note": "The lattice lengths are the unstrained crystal's, and the bare levels the strained film's.", "bare_work_function_eV": 5.4}, "fit": "5 cells of Os(0001) on 1 of SiO₂(01-11), with [1-100] along [2-1-10], in 33.3 Å² and 84 atoms; the film is strained by +3.1% and +0.3% in the plane and −0.6% along its normal", "values": {"electron_barrier_eV": 3.5, "hole_barrier_eV": 4.37, "work_of_separation_J_per_m2": 1.6, "shortest_distance_across_A": 2.0, "interface_dipole_eV": 0.55}, "standard_errors": {"electron_barrier_eV": 0.14, "hole_barrier_eV": 0.14, "interface_dipole_eV": 0.14}, "definitions": {"electron_barrier_eV": "The substrate's conduction edge less the Fermi level.", "hole_barrier_eV": "The Fermi level less the substrate's valence edge.", "work_of_separation_J_per_m2": "The energy to part the interface into two relaxed slabs, with the film still strained.", "shortest_distance_across_A": "The shortest distance between an atom of the substrate and one of the film.", "interface_dipole_eV": "How far joining raises the film's levels against the substrate's, from where a common vacuum level puts them.", "standard_errors": "Rough allowances for tied endings, a field in a slab, charge in r²SCAN's bands or a semimetal's gap on the k-mesh. They aren't statistical, and leave out the method's own error."}, "search": ["the learned potential PET-MAD, with D3's dispersion, relaxed 32 placings, and has a work of separation of 1.45 J/m² for this one", "SiO₂ ends, before relaxing and in one cell of its face, in O, SiO at 0.9 Å, SiO₂ at 1.3 Å, SiO at 1.7 Å", "Os ends, before relaxing and in one cell of its face, in Os, Os at 2.2 Å"], "other_endings": [], "bonding": "shortest distance across 2.00 Å (Os–O, the film's atom first); contacts within 1.17 times their covalent radii and 0.7 Å of both atoms' shortest: Os–O 6.0 per nm² at 2.00–2.26 Å, Os–Si 6.0 per nm² at 2.38–2.86 Å", "structure": {"cell_A": [[4.874, 0.0, 0.0], [2.437, 6.84, 0.0], [0.0, 0.0, 44.8]], "symbols": "O Si O O Si O O Si O O Si O O Si O O Si O O Si O O Si O O Si O O Si O O Si O O Si O O Si O O Si O O Si O O Si O O Si O O Si O Os Os Os Os Os Os Os Os Os Os Os Os Os Os Os Os Os Os Os Os Os Os Os Os Os Os Os Os Os Os", "substrate_atoms": 54, "positions_from_the_learned_potential_A": [[3.54, 5.48, 6.74], [3.81, 0.56, 8.71], [1.81, 3.47, 7.54], [4.76, 1.62, 8.0], [2.73, 4.82, 7.85], [2.3, 0.99, 8.55], [6.52, 5.86, 8.64], [1.31, 2.27, 8.42], [3.58, 4.31, 9.21], [1.1, 2.71, 9.98], [3.59, 4.7, 10.74], [4.15, 0.84, 10.65], [4.59, 5.97, 11.03], [5.05, 2.24, 11.18], [2.18, 5.14, 11.38], [4.02, 3.39, 11.61], [6.03, 6.33, 11.6], [1.11, 1.92, 12.43], [5.98, 6.65, 13.17], [1.13, 2.18, 14.03], [4.11, 5.11, 14.18], [2.09, 3.44, 14.35], [5.05, 6.4, 14.46], [4.53, 2.52, 14.58], [1.67, 0.85, 14.75], [3.57, 3.78, 14.9], [5.98, 6.16, 15.75], [3.54, 4.04, 16.49], [6.01, 6.42, 17.35], [1.67, 2.51, 17.5], [4.53, 0.84, 17.67], [2.61, 3.8, 17.78], [4.53, 6.76, 17.9], [6.55, 5.08, 18.07], [1.13, 1.18, 18.22], [3.54, 3.55, 19.07], [1.11, 1.44, 19.82], [3.73, 3.99, 20.62], [4.22, 0.13, 21.29], [4.76, 5.23, 20.67], [5.22, 1.39, 21.23], [2.33, 4.39, 21.31], [4.36, 2.74, 21.43], [6.07, 5.51, 21.59], [1.48, 1.28, 22.39], [5.54, 5.38, 23.11], [1.43, 1.56, 23.98], [4.28, 4.44, 25.22], [2.37, 2.78, 24.5], [5.22, 5.69, 24.64], [4.77, 1.96, 24.27], [1.87, 0.21, 24.8], [3.82, 2.81, 25.28], [6.58, 5.82, 25.44], [2.57, 4.57, 38.06], [6.61, 5.94, 35.99], [2.55, 4.57, 33.83], [6.61, 5.94, 31.69], [2.55, 4.58, 29.52], [6.59, 5.95, 27.43], [5.01, 5.94, 38.06], [1.74, 0.47, 35.99], [4.99, 5.94, 33.83], [1.74, 0.46, 31.7], [4.99, 5.95, 29.51], [1.72, 0.49, 27.45], [2.57, 1.84, 38.06], [1.74, 3.2, 35.99], [2.55, 1.84, 33.83], [1.73, 3.21, 31.69], [2.54, 1.83, 29.54], [1.72, 3.17, 27.48], [5.01, 0.47, 38.06], [4.18, 1.84, 35.99], [4.99, 0.47, 33.83], [4.17, 1.83, 31.69], [5.0, 0.46, 29.54], [4.13, 1.87, 27.45], [5.01, 3.21, 38.06], [4.18, 4.57, 35.99], [4.99, 3.2, 33.83], [4.17, 4.58, 31.69], [4.98, 3.21, 29.53], [4.16, 4.58, 27.45]], "relaxed_positions_A": [[3.54, 5.48, 6.74], [3.81, 0.56, 8.71], [1.81, 3.47, 7.54], [4.76, 1.62, 8.0], [2.73, 4.82, 7.85], [2.3, 0.99, 8.55], [6.52, 5.86, 8.64], [1.31, 2.27, 8.42], [3.58, 4.31, 9.21], [1.1, 2.71, 9.98], [3.59, 4.7, 10.74], [4.15, 0.84, 10.65], [4.59, 5.97, 11.03], [5.05, 2.24, 11.18], [2.18, 5.14, 11.38], [4.02, 3.39, 11.61], [6.03, 6.33, 11.6], [1.11, 1.92, 12.43], [5.98, 6.65, 13.17], [1.13, 2.18, 14.03], [4.11, 5.11, 14.18], [2.09, 3.44, 14.35], [5.05, 6.4, 14.46], [4.53, 2.52, 14.58], [1.67, 0.85, 14.75], [3.57, 3.78, 14.9], [5.98, 6.16, 15.75], [3.54, 4.04, 16.49], [6.01, 6.42, 17.35], [1.67, 2.51, 17.5], [4.53, 0.84, 17.67], [2.61, 3.8, 17.78], [4.53, 6.76, 17.9], [6.55, 5.08, 18.07], [1.13, 1.18, 18.22], [3.54, 3.55, 19.07], [1.11, 1.44, 19.82], [3.74, 3.99, 20.62], [4.24, 0.12, 21.28], [4.78, 5.23, 20.65], [5.24, 1.38, 21.25], [2.34, 4.39, 21.31], [4.38, 2.74, 21.42], [6.07, 5.51, 21.6], [1.51, 1.26, 22.39], [5.52, 5.39, 23.1], [1.43, 1.55, 23.99], [4.27, 4.42, 25.22], [2.36, 2.76, 24.53], [5.2, 5.66, 24.65], [4.76, 1.97, 24.19], [1.85, 0.2, 24.83], [3.84, 2.77, 25.28], [6.57, 5.8, 25.45], [2.55, 4.59, 38.03], [6.59, 5.95, 35.96], [2.54, 4.59, 33.8], [6.59, 5.95, 31.64], [2.53, 4.6, 29.5], [6.58, 5.96, 27.44], [4.99, 5.96, 38.03], [1.72, 0.48, 35.96], [4.97, 5.95, 33.8], [1.72, 0.48, 31.64], [4.99, 5.96, 29.49], [1.71, 0.5, 27.45], [2.55, 1.85, 38.03], [1.72, 3.22, 35.96], [2.54, 1.85, 33.8], [1.72, 3.22, 31.64], [2.52, 1.84, 29.5], [1.71, 3.19, 27.48], [4.99, 0.48, 38.03], [4.16, 1.85, 35.96], [4.97, 0.48, 33.8], [4.15, 1.84, 31.63], [4.98, 0.47, 29.52], [4.14, 1.88, 27.46], [4.99, 3.22, 38.03], [4.16, 4.59, 35.96], [4.97, 3.22, 33.8], [4.15, 4.59, 31.63], [4.97, 3.22, 29.51], [4.15, 4.58, 27.47]], "largest_force_eV_per_A": 0.038}, "notes_on_the_results": {"warnings": ["The slab of SiO₂ carries a field, by which its levels are put 0.91 eV higher at the interface than in its middle. The values are less sure for that.", "Alone, the slab of SiO₂ has states deep in its gap, as a face that isn't fully reconstructed does. Its bare levels, the dipole and the work may therefore be far from a real surface's, and so may the line-up where the crystals hardly bond.", "Alone, the slab of SiO₂ has rearranged, moving an atom of O by 1.9 Å, much as in the joined cell. Its bare levels are that slab's, and the work is measured against it."]}, "run_times": ["structure search with the learned potential PET-MAD and D3 (84 atoms): 170 s on 16 vCPUs (AMD EPYC).", "r²SCAN+rVV10 potentials and edges of a bulk crystal in our DFT code (9 atoms): 8 s on 16 vCPUs (AMD EPYC).", "HSE06 band edges of a bulk crystal in our DFT code (9 atoms): 16 s on 16 vCPUs (AMD EPYC).", "r²SCAN+rVV10 relaxation of a slab in our DFT code, 3 runs (30 to 84 atoms): 27 to 208 s each on 16 vCPUs (AMD EPYC, Intel Xeon).", "r²SCAN+rVV10 single point of a slab in our DFT code, 3 runs (30 to 84 atoms): 26 to 544 s each on 16 vCPUs (AMD EPYC, Intel Xeon)."]}